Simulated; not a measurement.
{"formula": "Ag(IO3)2", "space_group": "P2_1", "property": "Bader charges", "method": {"name": "r²SCAN, with Bader's analysis of the density", "program": "our DFT code", "known_error": "In our tests on over 100 crystals, our DFT code's and VASP's mean charges of an element differed by 0.01 e in the median, and by about 0.3 e at most, in perchlorates, where our DFT code's match a calculation with all the electrons."}, "notes": ["Sites are numbered by element in the order of the structure's list, and are given only where an element's atoms differ by 0.05 e or more.", "A Bader charge is not an oxidation state: in a salt it's usually smaller, and in an alloy it also counts how the atoms share the space.", "Our own script averages the atoms' charges, and gives any maximum of the density on a bond between two like atoms of a non-metal or metalloid to those atoms.", "The values leave out spin–orbit coupling.", "The remaining notes are on the crystal's structure and ground state.", "r²SCAN can choose the wrong magnetic order, or give one to a crystal that really has none."], "caution": "The crystal's structure or ground state is in some doubt; see the notes after the results.", "values": {"mean_charges_e": {"Ag": 1.13, "I": 2.69, "O": -1.09}, "charges_of_unlike_sites_e": {"O1": -1.11, "O2": -1.09, "O3": -1.05, "O4": -1.11, "O5": -1.1, "O6": -1.05}, "mean_basin_volumes_Å3": {"Ag": 16.3, "I": 16.9, "O": 15.4}}, "structure": {"cell": {"a": 5.91, "b": 4.908, "c": 9.898, "beta": 97.13}, "sites": [["Ag", "2a", 0.2228, 0, 0.2443], ["I", "2a", 0.2634, 0.5984, 0.5719], ["I", "2a", 0.2623, 0.0809, 0.9049], ["O", "2a", 0.0255, 0.8037, 0.6089], ["O", "2a", 0.1122, 0.3223, 0.7816], ["O", "2a", 0.1488, 0.2169, 0.0553], ["O", "2a", 0.354, 0.7984, 0.4313], ["O", "2a", 0.4638, 0.7461, 0.0833], ["O", "2a", 0.473, 0.7439, 0.7057]], "relaxed_in": "r²SCAN", "starting_structure": "a guess, made by putting other elements into another crystal's structure, and relaxing or resizing it with learned potentials"}, "ground_state": {"method": "r²SCAN", "program": "our DFT code", "energy_above_hull_meV_per_atom": 24, "magnetic_order": "antiferromagnetic"}, "notes_on_the_results": {"notes": ["The remaining notes are on the crystal's structure and ground state.", "Without a U, the gap in r²SCAN of a compound with moments on an open d shell can be several times too narrow."]}, "run_times": {"this_property": ["Our DFT code, r²SCAN single point with Bader charges (36 atoms, 72 k-points, spin-polarised): 95 s on 16 vCPUs (Intel Xeon)."]}}